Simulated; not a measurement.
{"formula": "Sr3Gd4O9", "space_group": "R3", "property": "surface energy and band edges", "of": {"face": "(0 2 -2 7)", "terminations": ["O, with O at 0.16 Å and Sr2GdO2 at 0.39 Å beneath it as cut", "O, with O at 0.37 Å and SrGdO2 at 0.59 Å beneath it as cut"]}, "method": {"name": "r²SCAN on a slab", "program": "dft"}, "notes": ["The cut breaks 9.5 Sr–O (2.45 to 2.91 Å) and 7.9 Gd–O (2.22 to 2.59 Å) bonds per nm², for the two new faces together.", "The slab's two sides differ, so its energy and stress are their means, and any pair of numbers is in the order of the terminations.", "The slab is bare and stoichiometric. A learned potential (PET-OMat, with Tb for Gd) chose its cut.", "The remaining notes are on the crystal's structure and ground state.", "The gap in r²SCAN is typically 20 to 30% too narrow, by our tests.", "r²SCAN can choose the wrong magnetic order, or give one to a crystal that really has none."], "caution": "Some of these results are doubtful; see the notes after them.", "values": {"mean_surface_energy_J_per_m2": null, "ionisation_energy_eV": null, "electron_affinity_eV": null}, "structure": {"cell": {"a": 6.008, "c": 25.688}, "sites": [["Sr", "3a", 0, 0, 0], ["Sr", "3a", 0, 0, 0.1771], ["Sr", "3a", 0, 0, 0.5693], ["Gd", "3a", 0, 0, 0.3076], ["Gd", "3a", 0, 0, 0.4333], ["Gd", "3a", 0, 0, 0.7433], ["Gd", "3a", 0, 0, 0.8717], ["O", "9b", 0.0201, 0.6239, 0.0361], ["O", "9b", 0.0665, 0.3369, 0.9226], ["O", "9b", 0.0713, 0.732, 0.4825]], "relaxed_in": "r²SCAN", "starting_structure": "a guess, made by putting other elements into a known structure and scaling its cell", "slab": {"atoms": 128, "thickness_A": 17.0, "surface_cell": {"a": 6.01, "b": 21.21, "gamma": 81.9}}}, "ground_state": {"method": "r²SCAN", "program": "dft", "energy_above_hull_meV_per_atom": 75, "magnetic_order": "ferrimagnetic", "kind_of_order_is_decided_in_this_method": false}, "notes_on_the_results": {"notes": ["Those differ slightly, which adds to the error of any difference between the runs, and can by itself fail a check.", "As cut, the slab has an electric field inside, from a polar cut or from charge that passes between its sides, and it wasn't relaxed. Another termination of this face needn't have one. Such a field tilts a slab's levels, and makes its energy depend on its thickness. So its figures are unreliable, and none is given as a value.", "The remaining notes are on the crystal's structure and ground state.", "The magnetic order is undecided, since the lowest states are too close to rank with confidence. Its opposed Gd moments are equal, as in an antiferromagnet, and it counts as ferrimagnetic only because no symmetry relates their sites."], "on_the_method": {"known_error": "None applies, since it gives no value."}}, "run_times": {"this_property": ["The learned potential PET-OMat, first guess at the structure, which DFT may not use (16 atoms): 12 s on 4 vCPUs (AMD EPYC).", "The learned potential PET-OMat, screening and relaxations of candidate slabs, 6 runs (at most 96 atoms): from 81 s (1 face) to 8.1 min (16 faces) on 16 vCPUs, summing to 23 min.", "r²SCAN single point, 22 runs (spin-polarised): from 33 s (48 atoms, 8 k-points, cell with vacuum) to 18 min (80 atoms, 45 k-points, cell with vacuum) on 16 vCPUs (AMD EPYC), summing to 2.2 h.", "r²SCAN single point, 6 runs (16 atoms, spin-polarised): from 49 s (48 k-points) to 62 s (56 k-points) on 4 vCPUs (AMD EPYC), summing to 5.8 min.", "r²SCAN single point, 3 runs (27 k-points, spin-polarised, cell with vacuum): from 14 min (128 atoms) to 30 min (160 atoms) on 32 vCPUs (Intel Xeon), summing to 64 min.", "r²SCAN single point, 2 runs (48 atoms, spin-polarised, cell with vacuum): 4.0 min (16 k-points) and 17 min (81 k-points) on 16 vCPUs (AMD EPYC).", "r²SCAN relaxation in a fixed cell, 3 runs (spin-polarised, cell with vacuum): from 2.1 min (48 atoms, 6 k-points, 10 steps) to 10 min (80 atoms, 24 k-points, 5 steps) on 16 vCPUs (AMD EPYC), summing to 17 min.", "r²SCAN single point with band energies (80 atoms, 45 k-points, bands at 17 k-points, spin-polarised, cell with vacuum): 19 min on 16 vCPUs (AMD EPYC).", "r²SCAN single point with band energies, 2 runs (16 atoms, bands at 1 k-point, spin-polarised): 20 s (32 k-points) and 21 s (25 k-points) on 4 vCPUs (AMD EPYC).", "HSE06 single point with band energies (16 atoms, 25 k-points, bands at 1 k-point, spin-polarised): 46 s on 16 vCPUs (AMD EPYC).", "HSE06 single point (48 atoms, 8 k-points, spin-polarised, cell with vacuum): 11 min on 16 vCPUs (Intel Xeon).", "Together these used 95 vCPU-hours.", "These runs were for 9 cuts of its faces together."]}}